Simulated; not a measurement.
{"material": "P-4m2 AlInAs₂(112) [zincblende (110)] on Pnma LaScO₃(001)", "family": "junctions of semiconductors and insulators", "design": {"substrate": "LaScO3", "film": "AlInAs2", "fit": 1}, "method": "One abrupt interface between two stoichiometric slabs in vacuum, at 0 K, with the film strained to the substrate. Indices are on the axes of each space group's standard setting. Each crystal was relaxed beforehand in r²SCAN+rVV10 in VASP. The learned potential PET-MAD ranked its faces and endings, and with D3 chose the arrangement, and but for magnetic metals and some other magnets set the film's thinning and inner displacements and each slab's far face, which DFT holds as they are. r²SCAN+rVV10 in our DFT code (PAW, 480 eV, dipole correction) relaxed up to 6 Å on each side of the interface, and the same atoms of each slab alone, for up to three pairs of endings. The values are those of the pair with the highest work of separation less the cost of its two cuts, which is the potential's less what the bare slabs gain in DFT. Band edges are those of the unstrained bulk crystals in HSE06, plus any spin–orbit shift from r²SCAN in VASP, lined up by the atoms' potentials in each slab's middle, and followed to the interface along any field there.", "check_against_measurements": {"summary": "The valence offsets were compared with published measurements on 103 pairs, whatever face was measured, and the conduction offsets on 40, many of them derived from measured gaps. They were 0.91 and 0.93 eV off (root mean square). Half of the valence offsets were within 0.38 eV, but 19 missed by over 1 eV, and the worst by 3.9 eV. Sorted afterwards, those with a face that is said to be made neutral by a partly filled plane, or with a warning of a field, did no better than predicting no change, and those with a gap of over 6 eV were about 1.2 eV off. The work and the dipole are unchecked. About a fifth of the library was added after this comparison: most of its magnets, ordered alloys and semimetals, every crystal of over 24 atoms, and those with Pr, Nd or a noble gas.", "properties": {"valence offset": {"bar": "missed, with a mean error in a change of 0.92 eV, against a bar of 0.35 and 1.76 for predicting no change", "least_change_taken_as_resolved": "0.95 eV"}, "conduction offset": {"bar": "missed, with a mean error in a change of 0.70 eV, against a bar of 0.35 and 1.42 for predicting no change", "least_change_taken_as_resolved": "0.95 eV"}}}, "warnings": ["AlInAs₂ is a small ordered cell, which stands for a crystal whose mixed atoms are usually disordered. Its gap and band edges may differ from a random one's by a few tenths of an eV.", "Nothing tests how far the two crystals would react in time, or whether this interface could be grown. Other faces, endings or oxygen contents can give very different values."], "substrate": {"formula": "LaScO3", "space_group": "Pnma", "lattice_lengths_A": [5.786, 8.083, 5.672], "face": "(001)", "cells_in_the_ending": 1, "outer_planes_before_relaxing": "O₂, O at 0.6 Å, La₂Sc₂ at 1.2 Å, O at 1.7 Å", "on_the_relaxed_bare_face": "each element's outermost atom lies at a depth of 0.0 Å for O, 0.6 Å for La and 0.9 Å for Sc", "hse06_gap_eV": 5.84, "r2scan_rvv10_gap_without_spin_orbit_coupling_eV": 4.51, "spin_orbit_coupling_included": true, "bare_ionisation_energy_eV": 6.61, "bare_electron_affinity_eV": 0.77}, "film": {"formula": "AlInAs2", "space_group": "P-4m2", "lattice_lengths_A": [4.14, 4.14, 5.898], "face": "(112)", "cells_in_the_ending": 1, "outer_planes_before_relaxing": "AlInAs₂, AlInAs₂ at 2.2 Å", "on_the_relaxed_bare_face": "each element's outermost atom lies at a depth of 0.0 Å for As, 0.8 Å for In and 0.9 Å for Al", "note": "The lattice lengths are the unstrained crystal's, and the bare levels the strained film's.", "hse06_gap_eV": 1.4, "r2scan_rvv10_gap_without_spin_orbit_coupling_eV": 1.22, "spin_orbit_coupling_included": true, "bare_ionisation_energy_eV": 5.28, "bare_electron_affinity_eV": 3.88}, "fit": "1 cell of AlInAs₂(112) on 1 of LaScO₃(001), with [1-10] along [100], in 46.8 Å² and 114 atoms; the film is strained by −1.2% and −2.7% in the plane and +1.3% along its normal", "values": {"valence_offset_eV": 3.01, "conduction_offset_eV": -1.44, "work_of_separation_J_per_m2": 1.55, "shortest_distance_across_A": 1.78, "interface_dipole_eV": 1.67, "alignment": "straddling (type I), with the lower conduction edge in AlInAs₂ and the higher valence edge in AlInAs₂"}, "standard_errors": {}, "definitions": {"valence_offset_eV": "The film's valence edge less the substrate's.", "conduction_offset_eV": "The film's conduction edge less the substrate's.", "work_of_separation_J_per_m2": "The energy to part the interface into two relaxed slabs, with the film still strained.", "shortest_distance_across_A": "The shortest distance between an atom of the substrate and one of the film.", "interface_dipole_eV": "How far joining raises the film's levels against the substrate's, from where a common vacuum level puts them."}, "search": ["the learned potential PET-MAD, with D3's dispersion, relaxed 48 placings of 2 pairs of endings, and has a work of separation of 1.59 J/m² for this one", "LaScO₃ ends, before relaxing and in one cell of its face, in O₂, O at 0.6 Å, La₂Sc₂ at 1.2 Å, O at 1.7 Å", "AlInAs₂ ends, before relaxing and in one cell of its face, in AlInAs₂, AlInAs₂ at 2.2 Å", "AlInAs₂'s indices are on its ordered cell's axes, and its (112) is the (110) face of its parent zincblende"], "other_endings": ["in the same DFT with LaScO₃ ending in O, O at 0.5 Å, O at 1.1 Å, La₂Sc₂ at 1.7 Å (the cut goes through a plane of O₂, and leaves it partly filled, with O), which ranks 0.09 J/m² behind: valence offset +2.99 eV, conduction offset −1.45 eV, dipole +1.69 eV and work of separation 1.55 J/m², with a bare ionisation energy of 6.58 eV for LaScO₃ and Al–O nearest across (its joined cell's furthest atom, of O, moved 2.99 Å; less sure, for a rearranged joined cell and a rearranged bare slab)"], "bonding": "shortest distance across 1.78 Å (Al–O, the film's atom first); contacts within 1.17 times their covalent radii and 0.7 Å of both atoms' shortest: Al–O 2.1 per nm² at 1.78 Å, In–O 2.1 per nm² at 2.15 Å, As–La 4.3 per nm² at 3.09–3.11 Å", "structure": {"cell_A": [[5.786, 0.0, 0.0], [0.0, 8.083, 0.0], [0.0, 0.0, 56.0]], "symbols": "O O O La Sc Sc La O O O O O O La Sc Sc La O O O O O O La Sc Sc La O O O O O O La Sc Sc La O O O O O O La Sc Sc La O O O O O O La Sc Sc La O O O O O O La Sc Sc La O O O As In Al As As In Al As As In Al As As In Al As As In Al As As In Al As As In Al As As In Al As As In Al As As In Al As As In Al As", "substrate_atoms": 70, "positions_from_the_learned_potential_A": [[2.02, 3.92, 7.04], [2.03, 0.13, 7.04], [0.11, 6.06, 7.48], [3.05, 2.03, 7.85], [0.2, 8.04, 7.94], [0.2, 4.09, 7.94], [2.76, 6.07, 7.78], [5.53, 2.02, 8.08], [4.12, 4.44, 9.05], [4.12, 7.68, 9.05], [1.12, 4.36, 9.67], [1.13, 7.76, 9.67], [2.67, 2.02, 10.15], [5.51, 6.06, 10.62], [2.92, 8.08, 10.71], [2.92, 4.04, 10.71], [0.25, 2.02, 10.77], [3.1, 6.06, 11.27], [4.59, 3.58, 11.88], [4.59, 0.46, 11.88], [1.71, 3.61, 12.38], [1.71, 0.43, 12.38], [0.19, 6.06, 12.98], [3.15, 2.02, 13.48], [0.0, 0.0, 13.54], [0.0, 4.04, 13.54], [2.64, 6.06, 13.6], [5.6, 2.02, 14.1], [4.07, 4.47, 14.7], [4.07, 7.66, 14.7], [1.18, 4.47, 15.22], [1.18, 7.66, 15.22], [2.71, 2.02, 15.81], [5.53, 6.06, 16.31], [2.89, 0.0, 16.38], [2.89, 4.04, 16.38], [0.25, 2.02, 16.44], [3.08, 6.06, 16.94], [4.61, 3.61, 17.53], [4.61, 0.43, 17.53], [1.71, 3.61, 18.06], [1.71, 0.43, 18.06], [0.19, 6.06, 18.65], [3.15, 2.02, 19.15], [0.0, 0.0, 19.21], [0.0, 4.04, 19.21], [2.64, 6.06, 19.27], [5.6, 2.02, 19.78], [4.07, 4.47, 20.37], [4.07, 7.66, 20.37], [1.2, 4.44, 20.87], [1.19, 7.7, 20.89], [2.72, 2.01, 21.6], [5.54, 6.06, 21.98], [2.9, 8.06, 22.02], [2.89, 4.05, 22.01], [0.23, 2.0, 22.16], [3.05, 6.06, 22.48], [4.71, 3.84, 23.07], [4.69, 0.18, 23.13], [1.81, 3.75, 23.82], [1.81, 0.28, 23.84], [0.24, 6.06, 24.36], [3.17, 2.03, 24.79], [5.78, 8.08, 24.86], [5.75, 4.04, 24.81], [2.8, 6.04, 24.77], [5.54, 2.01, 24.82], [3.99, 4.23, 25.82], [4.01, 7.87, 26.0], [1.7, 2.2, 48.96], [2.87, 0.05, 48.15], [2.82, 4.15, 48.13], [1.49, 6.05, 48.76], [4.68, 4.2, 46.58], [0.43, 2.11, 46.64], [0.38, 6.13, 46.57], [4.71, 8.08, 46.36], [1.78, 6.21, 44.51], [3.28, 4.09, 44.37], [3.25, 0.07, 44.37], [1.76, 2.0, 44.34], [4.69, 0.14, 42.39], [0.4, 6.11, 42.3], [0.39, 2.07, 42.3], [4.7, 4.0, 42.2], [1.8, 2.14, 40.29], [3.3, 0.04, 40.19], [3.28, 4.08, 40.19], [1.8, 6.01, 40.1], [4.69, 4.15, 38.18], [0.4, 2.04, 38.09], [0.39, 6.08, 38.09], [4.7, 8.01, 37.99], [1.8, 6.16, 36.08], [3.3, 4.05, 35.98], [3.28, 0.0, 35.98], [1.8, 1.94, 35.89], [4.69, 0.08, 33.97], [0.4, 6.05, 33.88], [0.39, 2.01, 33.88], [4.7, 3.94, 33.78], [1.79, 2.09, 31.87], [3.3, 8.08, 31.77], [3.27, 4.02, 31.79], [1.81, 5.96, 31.69], [4.73, 4.1, 29.81], [0.41, 1.96, 29.65], [0.39, 6.05, 29.69], [4.69, 7.95, 29.59], [1.51, 6.15, 27.54], [3.13, 4.09, 27.79], [3.24, 7.97, 27.6], [1.78, 1.86, 27.45]], "relaxed_positions_A": [[2.02, 3.92, 7.04], [2.03, 0.13, 7.04], [0.11, 6.06, 7.48], [3.05, 2.03, 7.85], [0.2, 8.04, 7.94], [0.2, 4.09, 7.94], [2.76, 6.07, 7.78], [5.53, 2.02, 8.08], [4.12, 4.44, 9.05], [4.12, 7.68, 9.05], [1.12, 4.36, 9.67], [1.13, 7.76, 9.67], [2.67, 2.02, 10.15], [5.51, 6.06, 10.62], [2.92, 8.08, 10.71], [2.92, 4.04, 10.71], [0.25, 2.02, 10.77], [3.1, 6.06, 11.27], [4.59, 3.58, 11.88], [4.59, 0.46, 11.88], [1.71, 3.61, 12.38], [1.71, 0.43, 12.38], [0.19, 6.06, 12.98], [3.15, 2.02, 13.48], [0.0, 0.0, 13.54], [0.0, 4.04, 13.54], [2.64, 6.06, 13.6], [5.6, 2.02, 14.1], [4.07, 4.47, 14.7], [4.07, 7.66, 14.7], [1.18, 4.47, 15.22], [1.18, 7.66, 15.22], [2.71, 2.02, 15.81], [5.53, 6.06, 16.31], [2.89, 0.0, 16.38], [2.89, 4.04, 16.38], [0.25, 2.02, 16.44], [3.08, 6.06, 16.94], [4.61, 3.61, 17.53], [4.61, 0.43, 17.53], [1.71, 3.61, 18.06], [1.71, 0.43, 18.06], [0.19, 6.06, 18.65], [3.15, 2.02, 19.15], [0.0, 0.0, 19.21], [0.0, 4.04, 19.21], [2.64, 6.06, 19.27], [5.6, 2.02, 19.78], [4.07, 4.47, 20.37], [4.07, 7.66, 20.37], [1.2, 4.43, 20.87], [1.19, 7.7, 20.88], [2.73, 2.02, 21.65], [5.55, 6.06, 21.99], [2.9, 8.06, 22.04], [2.9, 4.06, 22.02], [0.22, 2.0, 22.17], [3.06, 6.06, 22.46], [4.71, 3.81, 23.09], [4.67, 0.22, 23.15], [1.86, 3.85, 23.87], [1.84, 0.18, 23.87], [-0.15, 6.07, 24.39], [3.25, 2.03, 24.75], [5.85, 8.08, 24.91], [5.83, 4.04, 24.86], [3.12, 6.04, 24.78], [5.63, 2.01, 24.74], [4.07, 4.12, 25.88], [4.06, 7.98, 26.04], [1.67, 2.19, 48.94], [2.84, 0.05, 48.13], [2.78, 4.15, 48.11], [1.46, 6.05, 48.74], [4.64, 4.2, 46.56], [0.39, 2.1, 46.61], [0.35, 6.12, 46.55], [4.68, 8.07, 46.33], [1.75, 6.2, 44.49], [3.24, 4.09, 44.35], [3.22, 0.07, 44.35], [1.72, 1.99, 44.32], [4.66, 0.13, 42.37], [0.37, 6.11, 42.27], [0.35, 2.07, 42.27], [4.66, 4.0, 42.18], [1.77, 2.14, 40.26], [3.26, 0.03, 40.17], [3.25, 4.07, 40.17], [1.77, 6.0, 40.08], [4.66, 4.15, 38.16], [0.37, 2.04, 38.06], [0.35, 6.08, 38.06], [4.66, 8.01, 37.97], [1.77, 6.15, 36.05], [3.26, 4.04, 35.96], [3.25, -0.0, 35.96], [1.77, 1.93, 35.87], [4.66, 0.07, 33.95], [0.37, 6.05, 33.85], [0.35, 2.01, 33.85], [4.66, 3.94, 33.76], [1.75, 2.1, 31.84], [3.25, 8.07, 31.76], [3.24, 4.03, 31.76], [1.76, 5.96, 31.64], [4.68, 4.11, 29.77], [0.36, 1.97, 29.63], [0.36, 6.06, 29.61], [4.64, 7.95, 29.58], [1.5, 6.18, 27.44], [3.05, 4.06, 27.78], [3.21, 8.02, 27.59], [1.68, 1.85, 27.4]], "largest_force_eV_per_A": 0.013}, "run_times": ["structure search with the learned potential PET-MAD and D3 (114 atoms): 464 s on 16 vCPUs (AMD EPYC).", "r²SCAN+rVV10 potentials and edges of a bulk crystal in our DFT code, 2 runs (4 to 20 atoms): 4 to 11 s each on 16 vCPUs (AMD EPYC).", "HSE06 band edges of a bulk crystal in our DFT code (20 atoms): 10 s on 60 vCPUs (AMD EPYC).", "HSE06 band edges of a bulk crystal in our DFT code (4 atoms): 7 s on 16 vCPUs (AMD EPYC).", "r²SCAN+rVV10 relaxation of a slab in our DFT code, 5 runs (44 to 114 atoms): 90 to 692 s each on 16 vCPUs (Intel Xeon).", "r²SCAN+rVV10 single point of a slab in our DFT code, 5 runs (44 to 114 atoms): 60 to 328 s each on 16 vCPUs (Intel Xeon)."]}